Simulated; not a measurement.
{"reaction": "PtHF5 + H2 → PtH2F4 + HF", "what": "Hydrogenolysis in the gas: one H of H2 takes the place of F on Pt, and that leaves with the other.", "about": "One reaction of two uncharged molecules in the gas. The first is a precursor for atomic layer or chemical vapour deposition, a fragment of one or the product of its earlier exchanges, and the other a co-reactant, etchant, by-product or radical that it may meet. Such reactions run where doses overlap, and are only analogues of those on a surface. The reaction was listed by rule, so the same pair may react faster in another way, and its molecules may never have been made. Each is taken as a monomer, though some, such as BH3 and many of Al's, dimerise. Formulas show which atoms are joined, and no multiple bonds.", "method": {"program": "PySCF 2.15.1, in Gaussian basis sets with density fitting. Elements beyond Kr have scalar-relativistic core potentials, and lighter ones no relativity.", "search": "The learned potential OrbMol-v2 searched each molecule's shapes, conformers and spins. It sought the path from random guesses with the bonds half made, and by drawing the free molecules together, and followed each saddle down on both sides. Isomers of one complex are taken to interconvert freely.", "structures": "The lowest few forms of each molecule and the lowest path's saddles were relaxed in ωB97X-D3(BJ), in def2-TZVP with def2-SVP on C and H. So were that path's intermediates, and the reactants' complex and the deepest one where the potential binds them by over 34 kJ/mol, in one whole spin. That functional also gave the harmonic vibrations (by finite differences), the dipoles, the Mayer bond orders and the Hirshfeld charges, whose free atoms are spherical, spin-restricted Hartree–Fock ones.", "energies": "Single points on those structures in def2-TZVPD, with no counterpoise correction. ωB97M-V is the main method, and each molecule has the spin that is lowest in it. Open shells are unrestricted, and so is a singlet saddle, pair's complex or molecule with a partly filled d shell, where ωB97X-D3(BJ) finds that lower. Those states were tested for stability only in that functional, from which the others start. The d⁰ molecules of Cr, Ru and Os were tested too, unless a doubt says otherwise, but are taken as open shells only where all four functionals prefer that by 8 kJ/mol or more, since exact exchange favours it. Other singlet molecules are restricted and untested. r²SCAN has no exact exchange, and usually puts barriers too low. Spin–orbit coupling is left out, but for the levels of free O, OH and halogen atoms, which are from separate first-order PBE0 runs in our DFT code.", "CCSD(T)": "On restricted Hartree–Fock orbitals with a frozen core, in def2-TZVPP, plus MP2's change on going to def2-QZVPP. It isn't extrapolated to a complete basis. Transition metals' outer s and p shells, and the d shells of Ga to Br and In to I, are correlated in these valence bases with no counterpoise correction, which overbinds their saddles and complexes (by up to 26 kJ/mol, or 39%, in a few tests in MP2).", "thermal_terms": "Ideal gases at 1 bar, of rigid rotors with unscaled harmonic vibrations, each in one conformer. The entropy of modes under about 100 cm⁻¹ is damped by Grimme's formula. All the methods share these terms."}, "known_errors": ["Against measurements on small molecules, ωB97M-V missed three of our five marks. Its reaction enthalpies are off by 7 kJ/mol on average (8%) in 27 cases with no transition metal, which passed, and by 20 (24%) in 14 with one, which missed. Its 16 rates of abstraction are off threefold on average, which passed. Its 12 other rates are off twentyfold, and their changes between like cases by 106%, which missed. The worst are its only two of transition metals: Ti(NMe2)4 with NH3 is ten million times too slow, for no known reason, and Fe(CO)4 with H2, which changes spin, 20,000 times too fast. Its 20 activation energies are off by 7 kJ/mol (42%), which missed. In that order CCSD(T), which lacks that Ti case, is off by 6%, 16%, elevenfold, eightfold and 21%. Four more cases have no calculated rate. Nearly all the rates are of silanes and germanes, and none is of Mo, W, Ru, Rh or Ir, nor of an exchange between centres, a silylation, an addition to an oxo or a transfer of O.", "In 47 random cases with a rate, most of them small, a separate search from other random starts gave one over ten times higher in 1 (2%), by 300,000 times, and over ten times lower in 2.", "DFT refines only the potential's lowest saddle for a stage, unless that fails. "], "molecules": {"PtHF5": {"spin": "triplet", "other_spins_over_it_kJ_mol": {"singlet, as one determinant that mixes spins (⟨S²⟩ is 1.00 in ωB97M-V), so the pure spin's gap can be twice this": {"ωB97M-V": 7.3, "PW6B95-D3(BJ)": 27.7, "PBE0-D3(BJ)": 31.5, "r²SCAN-D4": 69.2}}, "reacting_bonds": ["Pt–F 1.86 Å, order 0.86"], "charges_e": ["Pt +0.90"], "dipole_D": 2.25, "symmetry_number": 1}, "H2": {"spin": "singlet", "reacting_bonds": ["H–H 0.76 Å, order 1.00"], "dipole_D": 0.0, "symmetry_number": 2}, "PtH2F4": {"spin": "singlet", "reacting_bonds": ["Pt–H 2.15 Å, order 0.00"], "charges_e": ["Pt +0.69"], "dipole_D": 2.92, "symmetry_number": 1}, "HF": {"spin": "singlet", "reacting_bonds": ["H–F 0.93 Å, order 0.97"], "dipole_D": 1.9, "symmetry_number": 1}}, "reaction_enthalpy_at_298_K_kJ_mol": {"ωB97M-V": -502.4, "PW6B95-D3(BJ)": -461.8, "PBE0-D3(BJ)": -450.8, "r²SCAN-D4": -354.6, "CCSD(T)": -521.8, "range": "167.2 kJ/mol, 36% of their mean size", "signs": "agree"}, "of_which_zero_point_kJ_mol": 15.8, "reaction_entropy_at_298_K_J_mol_K": 23.3, "ωB97M-V_reaction_free_energy_at_1_bar_kJ_mol": {"100 °C": -511.1, "200 °C": -513.1, "300 °C": -515.0, "400 °C": -516.7}, "paths": [{"whole_spin": "singlet", "tries": 240, "path": "None was found, which doesn't show that the reaction is slow."}, {"whole_spin": "triplet", "tries": 216, "path": "The lowest found, which DFT didn't confirm whole, so it has no rate. A lower one may exist.", "another_search": "Those tries were in two searches, of which the other found no path.", "stages": [{"no_saddle_in_DFT": "The potential has one between the reactants' complex and an intermediate that of the reacting bonds has only the old Pt–F and the new H–F. DFT converged one from it, but its descents didn't reach those minima.", "electronic_energy_of_the_potentials_saddle_over_the_free_reactants_kJ_mol": {"ωB97M-V": 4.1, "PW6B95-D3(BJ)": 16.0, "PBE0-D3(BJ)": 22.6, "r²SCAN-D4": 52.3, "range": "48.2 kJ/mol, 203% of their mean size", "signs": "agree"}}, {"saddle_between": "an intermediate that of the reacting bonds has only the old Pt–F and the new H–F and the products' complex, by descents in DFT", "imaginary_mode_cm-1": "218i", "enthalpy_over_the_free_reactants_at_298_K_kJ_mol": {"ωB97M-V": -131.9, "PW6B95-D3(BJ)": -116.3, "PBE0-D3(BJ)": -119.9, "r²SCAN-D4": -67.2, "CCSD(T)": -156.9, "range": "89.7 kJ/mol, 76% of their mean size", "signs": "agree"}, "of_which_zero_point_kJ_mol": 3.4, "entropy_at_298_K_J_mol_K": -87.5, "parting": ["Pt–F 2.91 Å, order 0.10", "H–H 3.13 Å, order 0.00"], "forming": ["Pt–H 2.60 Å, order 0.13", "H–F 0.94 Å, order 0.91"], "charge_on_the_first_reactants_atoms_e": -0.24, "spin_on_them": 1.15, "structure_Å": "Pt 0.00 0.00 0.00; F 1.43 -0.78 0.91; F -1.45 0.79 -0.92; F -0.54 -1.67 -0.63; F 0.46 1.68 0.66; F -2.67 -0.02 1.18; H 0.87 0.21 -1.20; H -0.62 -0.42 2.49; H -2.73 0.40 0.34"}], "lowest_complexes_found": [{"what": "an intermediate that of the reacting bonds has only the old Pt–F and the new H–F", "enthalpy_over_the_free_reactants_at_298_K_kJ_mol": {"ωB97M-V": -150.1, "PBE0-D3(BJ)": -127.2, "r²SCAN-D4": -71.3, "range": "78.8 kJ/mol, 68% of their mean size", "signs": "agree"}, "entropy_at_298_K_J_mol_K": -51.8, "parting": ["Pt–F 2.39 Å, order 0.12", "H–H 6.20 Å, order 0.00"], "forming": ["Pt–H 5.68 Å, order 0.00", "H–F 0.94 Å, order 0.92"], "charge_on_the_first_reactants_atoms_e": -0.25, "spin_on_them": 1.0}]}], "doubts": ["An open 5d shell has strong spin–orbit coupling, which is left out, and can move these energies by tens of kJ/mol.", "Some of these results are doubtful; see the notes after them."], "notes_on_the_results": {"doubts": ["CCSD(T) is unsure for PtHF5, whose T1 diagnostic is 0.069.", "In ωB97X-D3(BJ) PtHF5 has a singlet form at least 264 kJ/mol lower, in which a new F–H bond has formed, so it may not last.", "A complex didn't converge in PW6B95-D3(BJ)."]}, "run_times": ["search over shapes, conformers and spins, with the learned potential OrbMol-v2, 4 runs (2 to 7 atoms): 12 to 32 s each on 4 vCPUs (AMD EPYC, Intel Xeon).", "ωB97X-D3(BJ) relaxations and vibrations, and single points in four functionals, in PySCF, 2 runs (7 atoms): 2,722 to 4,591 s each on 16 vCPUs (AMD EPYC, Intel Xeon).", "ωB97X-D3(BJ) relaxations and vibrations, and single points in four functionals, in PySCF, 2 runs (2 atoms): 8 to 10 s each on 4 vCPUs (AMD EPYC).", "search for a reaction's path, with the learned potential OrbMol-v2, 4 runs (9 atoms): 116 to 318 s each on 16 vCPUs (AMD EPYC, Intel Xeon).", "ωB97X-D3(BJ) saddle search and vibrations, and single points in four functionals, in PySCF, 2 runs (9 atoms): 1,728 to 7,447 s each on 8 vCPUs (AMD EPYC).", "ωB97X-D3(BJ) relaxation of a complex, its vibrations, and single points in four functionals, in PySCF (9 atoms): 1,660 s on 8 vCPUs (AMD EPYC).", "CCSD(T) in a triple-zeta basis, and MP2 in that and a quadruple-zeta one, in PySCF, 2 runs (7 to 9 atoms): 5,193 to 5,432 s each on 16 vCPUs (AMD EPYC, Intel Xeon).", "CCSD(T) in a triple-zeta basis, and MP2 in that and a quadruple-zeta one, in PySCF, 2 runs (2 atoms): 4 s each on 4 vCPUs (AMD EPYC).", "search for forms with the ligands in other places, with the learned potential OrbMol-v2 (7 atoms): 17 s on 4 vCPUs (AMD EPYC).", "CCSD(T) in a triple-zeta basis, and MP2 in that and a quadruple-zeta one, in PySCF (7 atoms): 285 s on 8 vCPUs (AMD EPYC)."]}